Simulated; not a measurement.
{"series": "Ordered monolayers: R = octadecyl; bare Ru(0001); 3.17 molecules per nm²", "what_changes": "the head", "about": "These values are gathered from the members' own records, and the series may have further members that aren't given here. A pair of members is compared in the methods that have both. The methods disagree on it if two put it in opposite orders, each by more than any stated margin, and it's otherwise too close to tell if one is within that margin. Signs are counted likewise. A percentage is null where the mean size is within the margin. Agreement between methods doesn't show that they're right.", "quantities": [{"quantity": "the energy of the equation, per molecule, in eV", "methods_and_checks": ["Plane-wave PAW DFT in VASP 6.6.1, at 0 K with no vibrations. rev-vdW-DF2 relaxed the structures, and r²SCAN+rVV10, optB88-vdW and BEEF-vdW are single points on those. These calculations missed our marks against measured monolayers, as their changes of work function are off by 69 to 87%, mostly too negative, and their energies are unchecked. A second, harder search of 55 random layers found a packing over 0.1 eV lower for 3 of them, by up to 0.3 eV (16%). It moved their changes of work function, which depend strongly on the packing, by about 0.14 eV (12%) on average, and by up to 1.6 eV."], "members": [{"member": "R–PO(OH)₂ → RPO₃* + H₂", "rev-vdW-DF2": -3.25, "r²SCAN+rVV10": -3.5, "optB88-vdW": -3.94, "BEEF-vdW": -2.47}, {"member": "R–PO(OH)₂ → RPO₃H* + ½ H₂", "rev-vdW-DF2": -3.38, "r²SCAN+rVV10": -3.73, "optB88-vdW": -4.06, "BEEF-vdW": -2.4}, {"member": "R–SO₃H → RSO₃* + ½ H₂", "rev-vdW-DF2": -3.13, "r²SCAN+rVV10": -3.48, "optB88-vdW": -3.81, "BEEF-vdW": -2.34}], "agreement": {"margin": 0.1, "all methods": {"on_each_member's_sign": {"agree": 3, "disagree": 0}, "on_each_pair's_order": {"agree": 0, "disagree": 0, "too_close_to_tell": 3}}, "r²SCAN+rVV10 against rev-vdW-DF2": {"on_each_member's_sign": {"agree": 3, "disagree": 0}, "on_each_pair's_order": {"agree": 2, "disagree": 0, "too_close_to_tell": 1}, "mean_difference": -0.317, "mean_absolute_difference_as_percent_of_the_mean_size": 9.7, "mean_absolute_difference_in_changes_between_members_as_percent_of_their_mean_size": 40.0}, "optB88-vdW against rev-vdW-DF2": {"on_each_member's_sign": {"agree": 3, "disagree": 0}, "on_each_pair's_order": {"agree": 3, "disagree": 0}, "mean_difference": -0.683, "mean_absolute_difference_as_percent_of_the_mean_size": 21.0, "mean_absolute_difference_in_changes_between_members_as_percent_of_their_mean_size": 4.0}, "BEEF-vdW against rev-vdW-DF2": {"on_each_member's_sign": {"agree": 3, "disagree": 0}, "on_each_pair's_order": {"agree": 1, "disagree": 0, "too_close_to_tell": 2}, "mean_difference": 0.85, "mean_absolute_difference_as_percent_of_the_mean_size": 26.1, "mean_absolute_difference_in_changes_between_members_as_percent_of_their_mean_size": 80.0}}}, {"quantity": "the change of work function, in eV", "methods_and_checks": ["Plane-wave PAW DFT in VASP 6.6.1, at 0 K with no vibrations. rev-vdW-DF2 relaxed the structures, and r²SCAN+rVV10, optB88-vdW and BEEF-vdW are single points on those. These calculations missed our marks against measured monolayers, as their changes of work function are off by 69 to 87%, mostly too negative, and their energies are unchecked. A second, harder search of 55 random layers found a packing over 0.1 eV lower for 3 of them, by up to 0.3 eV (16%). It moved their changes of work function, which depend strongly on the packing, by about 0.14 eV (12%) on average, and by up to 1.6 eV."], "members": [{"member": "R–PO(OH)₂ → RPO₃* + H₂", "rev-vdW-DF2": -1.04, "r²SCAN+rVV10": -0.96, "optB88-vdW": -0.98, "BEEF-vdW": -0.81}, {"member": "R–PO(OH)₂ → RPO₃H* + ½ H₂", "rev-vdW-DF2": -2.22, "r²SCAN+rVV10": -2.22, "optB88-vdW": -2.19, "BEEF-vdW": -2.03}, {"member": "R–SO₃H → RSO₃* + ½ H₂", "rev-vdW-DF2": -2.47, "r²SCAN+rVV10": -2.48, "optB88-vdW": -2.44, "BEEF-vdW": -2.27}], "agreement": {"margin": 0.3, "all methods": {"on_each_member's_sign": {"agree": 3, "disagree": 0}, "on_each_pair's_order": {"agree": 2, "disagree": 0, "too_close_to_tell": 1}}, "r²SCAN+rVV10 against rev-vdW-DF2": {"on_each_member's_sign": {"agree": 3, "disagree": 0}, "on_each_pair's_order": {"agree": 2, "disagree": 0, "too_close_to_tell": 1}, "mean_difference": 0.0233, "mean_absolute_difference_as_percent_of_the_mean_size": 1.6, "mean_absolute_difference_in_changes_between_members_as_percent_of_their_mean_size": 6.3}, "optB88-vdW against rev-vdW-DF2": {"on_each_member's_sign": {"agree": 3, "disagree": 0}, "on_each_pair's_order": {"agree": 2, "disagree": 0, "too_close_to_tell": 1}, "mean_difference": 0.04, "mean_absolute_difference_as_percent_of_the_mean_size": 2.1, "mean_absolute_difference_in_changes_between_members_as_percent_of_their_mean_size": 2.1}, "BEEF-vdW against rev-vdW-DF2": {"on_each_member's_sign": {"agree": 3, "disagree": 0}, "on_each_pair's_order": {"agree": 2, "disagree": 0, "too_close_to_tell": 1}, "mean_difference": 0.207, "mean_absolute_difference_as_percent_of_the_mean_size": 10.8, "mean_absolute_difference_in_changes_between_members_as_percent_of_their_mean_size": 2.8}}}]}